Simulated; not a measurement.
{"material": "F-43m TiNiSn(110) on F-43m ZnTe(110)", "family": "junctions of semiconductors and insulators", "design": {"substrate": "ZnTe", "film": "TiNiSn", "fit": 1}, "method": "One abrupt interface between two stoichiometric slabs in vacuum, at 0 K, with the film strained to the substrate. Indices are on the axes of each space group's standard setting. Each crystal was relaxed beforehand in r²SCAN+rVV10 in VASP. The learned potential PET-MAD ranked its faces and endings, and with D3 chose the arrangement, and but for magnetic metals and some other magnets set the film's thinning and inner displacements and each slab's far face, which DFT holds as they are. r²SCAN+rVV10 in our DFT code (PAW, 480 eV, dipole correction) relaxed up to 6 Å on each side of the interface, and the same atoms of each slab alone, for up to three pairs of endings. The values are those of the pair with the highest work of separation less the cost of its two cuts, which is the potential's less what the bare slabs gain in DFT. Band edges are those of the unstrained bulk crystals in HSE06, plus any spin–orbit shift from r²SCAN in VASP, lined up by the atoms' potentials in each slab's middle, and followed to the interface along any field there.", "check_against_measurements": {"summary": "The valence offsets were compared with published measurements on 103 pairs, whatever face was measured, and the conduction offsets on 40, many of them derived from measured gaps. They were 0.91 and 0.93 eV off (root mean square). Half of the valence offsets were within 0.38 eV, but 19 missed by over 1 eV, and the worst by 3.9 eV. Sorted afterwards, those with a face that is said to be made neutral by a partly filled plane, or with a warning of a field, did no better than predicting no change, and those with a gap of over 6 eV were about 1.2 eV off. The work and the dipole are unchecked. About a fifth of the library was added after this comparison: most of its magnets, ordered alloys and semimetals, every crystal of over 24 atoms, and those with Pr, Nd or a noble gas.", "properties": {"valence offset": {"bar": "missed, with a mean error in a change of 0.92 eV, against a bar of 0.35 and 1.76 for predicting no change", "least_change_taken_as_resolved": "0.95 eV"}, "conduction offset": {"bar": "missed, with a mean error in a change of 0.70 eV, against a bar of 0.35 and 1.42 for predicting no change", "least_change_taken_as_resolved": "0.95 eV"}}}, "known_limit": "Our DFT code often warns that a k-mesh, which is shifted off Γ, lacks the crystal's symmetry. For 107 bulk crystals with that warning, the HSE06 gaps were within 0.1 eV of VASP's. Its effect on the slabs is untested.", "warnings": ["Nothing tests how far the two crystals would react in time, or whether this interface could be grown. Other faces, endings or oxygen contents can give very different values."], "caution": "Some of these results are doubtful; see the notes after them.", "substrate": {"formula": "ZnTe", "space_group": "F-43m", "lattice_lengths_A": [6.085, 6.085, 6.085], "face": "(110)", "cells_in_the_ending": 1, "outer_planes_before_relaxing": "ZnTe, ZnTe at 2.2 Å", "on_the_relaxed_bare_face": "each element's outermost atom lies at a depth of 0.0 Å for Te and 0.7 Å for Zn", "hse06_gap_eV": 2.03, "r2scan_rvv10_gap_without_spin_orbit_coupling_eV": 1.83, "spin_orbit_coupling_included": true, "bare_ionisation_energy_eV": 5.37, "bare_electron_affinity_eV": 3.34}, "film": {"formula": "TiNiSn", "space_group": "F-43m", "lattice_lengths_A": [5.893, 5.893, 5.893], "face": "(110)", "cells_in_the_ending": 1, "outer_planes_before_relaxing": "TiNiSn, TiNiSn at 2.1 Å", "on_the_relaxed_bare_face": "each element's outermost atom lies at a depth of 0.0 Å for Sn, 0.3 Å for Ti and 0.3 Å for Ni", "note": "The lattice lengths are the unstrained crystal's, and the bare levels the strained film's.", "hse06_gap_eV": 0.6, "r2scan_rvv10_gap_without_spin_orbit_coupling_eV": 0.54, "spin_orbit_coupling_included": true, "bare_ionisation_energy_eV": 4.86, "bare_electron_affinity_eV": 4.26}, "fit": "1 cell of TiNiSn(110) on 1 of ZnTe(110), with [1-10] along [1-10], in 26.2 Å² and 51 atoms; the film is strained by +3.3% and +3.3% in the plane and −2.4% along its normal", "values": {"valence_offset_eV": 0.7, "conduction_offset_eV": -0.74, "work_of_separation_J_per_m2": 2.01, "shortest_distance_across_A": 2.53, "interface_dipole_eV": 0.19, "alignment": "straddling (type I), with the lower conduction edge in TiNiSn and the higher valence edge in TiNiSn"}, "standard_errors": {}, "definitions": {"valence_offset_eV": "The film's valence edge less the substrate's.", "conduction_offset_eV": "The film's conduction edge less the substrate's.", "work_of_separation_J_per_m2": "The energy to part the interface into two relaxed slabs, with the film still strained.", "shortest_distance_across_A": "The shortest distance between an atom of the substrate and one of the film.", "interface_dipole_eV": "How far joining raises the film's levels against the substrate's, from where a common vacuum level puts them."}, "search": ["the learned potential PET-MAD, with D3's dispersion, relaxed 32 placings, and has a work of separation of 2.02 J/m² for this one", "ZnTe ends, before relaxing and in one cell of its face, in ZnTe, ZnTe at 2.2 Å", "TiNiSn ends, before relaxing and in one cell of its face, in TiNiSn, TiNiSn at 2.1 Å"], "other_endings": [], "bonding": "shortest distance across 2.53 Å (Ni–Te, the film's atom first); contacts within 1.17 times their covalent radii and 0.7 Å of both atoms' shortest: Ni–Te 3.8 per nm² at 2.53 Å, Sn–Zn 3.8 per nm² at 2.61 Å, Ti–Zn 3.8 per nm² at 2.69 Å, Ti–Te 7.6 per nm² at 3.01 Å", "structure": {"cell_A": [[4.303, 0.0, 0.0], [0.0, 6.085, 0.0], [0.0, 0.0, 53.76]], "symbols": "Zn Te Zn Te Zn Te Zn Te Zn Te Zn Te Zn Te Zn Te Zn Te Ti Ni Sn Ti Ni Sn Ti Ni Sn Ti Ni Sn Ti Ni Sn Ti Ni Sn Ti Ni Sn Ti Ni Sn Ti Ni Sn Ti Ni Sn Ti Ni Sn", "substrate_atoms": 18, "positions_from_the_learned_potential_A": [[4.3, 5.62, 7.66], [2.15, 4.4, 6.93], [2.15, 3.06, 9.19], [4.3, 1.53, 9.3], [0.0, 6.07, 11.45], [2.15, 4.55, 11.4], [2.15, 3.04, 13.57], [0.0, 1.52, 13.57], [0.0, 0.0, 15.72], [2.15, 4.56, 15.72], [2.15, 3.04, 17.87], [0.0, 1.52, 17.87], [4.3, 6.07, 19.98], [2.14, 4.56, 20.04], [2.14, 3.05, 22.18], [4.29, 1.54, 22.13], [4.27, 0.23, 24.34], [2.13, 4.53, 24.39], [4.28, 4.58, 46.6], [2.13, 3.13, 46.62], [4.28, 1.69, 46.83], [2.13, 1.67, 44.76], [4.28, 0.12, 44.74], [2.13, 4.76, 44.7], [4.28, 4.71, 42.69], [2.13, 3.17, 42.7], [4.28, 1.7, 42.71], [2.13, 1.67, 40.68], [4.28, 0.13, 40.68], [2.13, 4.74, 40.68], [4.28, 4.71, 38.65], [2.13, 3.17, 38.65], [4.28, 1.7, 38.65], [2.13, 1.67, 36.62], [4.28, 0.13, 36.62], [2.13, 4.74, 36.62], [4.28, 4.71, 34.59], [2.13, 3.17, 34.59], [4.28, 1.7, 34.58], [2.13, 1.67, 32.55], [4.28, 0.13, 32.55], [2.13, 4.74, 32.55], [4.29, 4.71, 30.53], [2.13, 3.17, 30.54], [4.28, 1.69, 30.52], [2.14, 1.68, 28.49], [4.28, 0.11, 28.49], [2.13, 4.75, 28.53], [4.29, 4.67, 26.49], [2.14, 3.19, 26.54], [4.29, 1.71, 26.48]], "relaxed_positions_A": [[4.3, 5.62, 7.66], [2.15, 4.4, 6.93], [2.15, 3.06, 9.19], [4.3, 1.53, 9.3], [0.0, 6.07, 11.45], [2.15, 4.55, 11.4], [2.15, 3.04, 13.57], [0.0, 1.52, 13.57], [0.0, 0.0, 15.72], [2.15, 4.56, 15.72], [2.15, 3.04, 17.87], [0.0, 1.52, 17.87], [4.3, 6.06, 20.0], [2.14, 4.56, 20.03], [2.14, 3.04, 22.2], [4.29, 1.53, 22.12], [4.28, 0.22, 24.33], [2.13, 4.52, 24.39], [4.29, 4.58, 46.62], [2.14, 3.12, 46.64], [4.28, 1.69, 46.84], [2.14, 1.66, 44.78], [4.29, 0.11, 44.76], [2.13, 4.76, 44.71], [4.29, 4.71, 42.71], [2.14, 3.16, 42.71], [4.29, 1.69, 42.73], [2.13, 1.66, 40.7], [4.29, 0.12, 40.7], [2.13, 4.74, 40.7], [4.29, 4.7, 38.67], [2.14, 3.17, 38.67], [4.29, 1.69, 38.67], [2.13, 1.66, 36.64], [4.29, 0.12, 36.64], [2.13, 4.74, 36.63], [4.29, 4.7, 34.6], [2.14, 3.17, 34.6], [4.29, 1.69, 34.6], [2.13, 1.66, 32.57], [4.29, 0.12, 32.57], [2.13, 4.74, 32.57], [4.29, 4.69, 30.55], [2.13, 3.17, 30.54], [4.29, 1.69, 30.53], [2.13, 1.68, 28.49], [4.29, 0.11, 28.5], [2.13, 4.76, 28.54], [4.29, 4.7, 26.49], [2.14, 3.21, 26.56], [4.29, 1.71, 26.48]], "largest_force_eV_per_A": 0.032}, "notes_on_the_results": {"warnings": ["Alone, the slab of TiNiSn has states deep in its gap, as a face that isn't fully reconstructed does. Its bare levels, the dipole and the work may therefore be far from a real surface's, and so may the line-up where the crystals hardly bond."]}, "run_times": ["structure search with the learned potential PET-MAD and D3 (51 atoms): 118 s on 16 vCPUs (AMD EPYC).", "r²SCAN+rVV10 potentials and edges of a bulk crystal in our DFT code, 2 runs (2 to 3 atoms): 4 to 7 s each on 16 vCPUs (AMD EPYC).", "HSE06 band edges of a bulk crystal in our DFT code, 2 runs (2 to 3 atoms): 9 to 26 s each on 16 vCPUs (Intel Xeon).", "r²SCAN+rVV10 relaxation of a slab in our DFT code, 3 runs (18 to 51 atoms): 15 to 101 s each on 16 vCPUs (AMD EPYC).", "r²SCAN+rVV10 single point of a slab in our DFT code, 3 runs (18 to 51 atoms): 15 to 67 s each on 16 vCPUs (AMD EPYC)."]}